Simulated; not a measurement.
{"formula": "Fr2NaTmCl6", "space_group": "Fm-3m", "property": "effective masses", "method": {"name": "r²SCAN+rVV10 without spin–orbit coupling or phonons, as the bare bands' conductivity masses, averaged over each edge's carriers at 300 K", "program": "Our DFT code and BoltzTraP2 26.3.1", "known_error": "We have no test with 4f electrons in the core, and in our tests against HSE06 with spin–orbit coupling, r²SCAN's mean masses were 8% off for the electrons of 12 semiconductors and 13% off for the holes of nine, which were mostly too light."}, "notes": ["The distance to the next band is the least at one k-point, among the states within 0.1 eV of the edge.", "Spin–orbit coupling on its heavy atoms can change the masses markedly.", "Real 4f levels, which are left out, can lie within the gap, and then take the place of a band edge.", "Spin–orbit coupling splits a degenerate valence top, and in our tests on nine cubic crystals made the holes' density-of-states mass 1.8 times lighter.", "The remaining notes are on the crystal's structure and ground state.", "Nearly all the compounds of Fr from which the hull is built are copies of like elements' compounds, so a missing competing phase is likelier than usual.", "Tm is calculated as trivalent, with its 4f electrons held in the core, so their moment and levels are left out. Its PAW file is pslibrary's, regenerated with an added f projector that was set by agreement with VASP.", "Tm's empty 4f level may really lie below the conduction band, and narrow the gap.", "The gap in r²SCAN+rVV10 is usually too narrow, unless a real 4f level lies inside it.", "The ground state's values with spin–orbit coupling are our DFT code's without it, plus the changes that VASP finds in r²SCAN, since our DFT code can't add it with our PAW files that hold 4f electrons in the core."], "values": {"electron_mass_mₑ": 1.6, "electron_density_of_states_mass_mₑ": 3.8, "effective_density_of_conduction_states_at_300_K_per_cm3": 1.8e+20, "conduction_bottom_at": "Γ", "distance_to_the_next_conduction_band_eV": 0.0, "hole_mass_mₑ": 2.5, "hole_density_of_states_mass_mₑ": 9.5, "effective_density_of_valence_states_at_300_K_per_cm3": 7.4e+20, "valence_top_at": "Γ", "distance_to_the_next_valence_band_eV": 0.0}, "structure": {"cell": {"a": 10.636}, "sites": [["Fr", "8c", 0.25, 0.25, 0.25], ["Na", "4a", 0, 0, 0], ["Tm", "4b", 0.5, 0.5, 0.5], ["Cl", "24e", 0.2572, 0, 0]], "relaxed_in": "r²SCAN+rVV10", "starting_structure": "a guess, made by putting other elements into another crystal's structure, with its cell estimated from like compounds, by learned potentials and a fit to DFT's volumes"}, "ground_state": {"method": "r²SCAN+rVV10", "program": "our DFT code", "energy_above_hull_meV_per_atom": 0, "magnetic_order_without_4f_moments": "none"}, "notes_on_the_results": {"notes": ["Three bands meet at the conduction bottom, to within 5 meV.", "Three bands meet at the valence top, to within 5 meV."]}, "run_times": {"this_property": ["Our DFT code, r²SCAN+rVV10 single point with band energies, 3 runs (10 atoms, 3×3×3 k-mesh): from 24 s (bands at 16 k-points) to 30 s (bands at 12 k-points) on 4 vCPUs (Intel Xeon), summing to 78 s.", "Our DFT code, r²SCAN+rVV10 single point with band energies, 4 runs (10 atoms, 3×3×3 k-mesh): from 14 s (bands at 76 k-points) to 35 s (bands at 320 k-points) on 16 vCPUs (Intel Xeon), summing to 1.7 min.", "BoltzTraP2, band interpolation and Boltzmann transport (10 atoms, 10 bands, 188 irreducible k-points): 8 s on 4 vCPUs (AMD EPYC).", "Together these used 33 vCPU-minutes."]}}